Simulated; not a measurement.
{"series": "Adsorption of the compounds MCl5 on fluorinated β-Ga₂O₃(010), with 2.9 terminal F and 8.7 bridging F per nm²", "what_changes": "the central atom M", "about": "These values are gathered from the members' own records, and the series may have further members that aren't given here. A pair of members is compared in the methods that have both. The methods disagree on it if two put it in opposite orders, each by more than any stated margin, and it's otherwise too close to tell if one is within that margin. Signs are counted likewise. A percentage is null where the mean size is within the margin. Agreement between methods doesn't show that they're right.", "quantities": [{"quantity": "adsorption energy, in eV", "methods_and_checks": ["Plane-wave PAW DFT, with one adsorbate in a periodic slab's cell. A learned potential proposed the poses, r²SCAN+rVV10 relaxed the best, and the other functionals took its lowest structure, which they relaxed again on metals and left as it was elsewhere, so another form may be lower in them. Each value is for the lowest structure found in which the adsorbate stays whole, counted from the clean slab and the free adsorbate, and is negative for binding. A member that reacted in every start, or in effect in its lowest structure, is missing. Reactions weren't searched for and no barrier was calculated, so a member with no remark on a lower product may be only metastable too. Members can also differ in their cell, as each one's coverage shows, and unlike surfaces in their slab's thickness and in how fully they're ended."], "members": [{"member": "MoCl5", "note": "0.7 per nm²; Mo bonded to the surface's O at 1.77 Å, with 1 Mo–Cl bond much stretched, with 2 Ga–O bonds of the slab opened; counted from a metastable form of the clean slab; its class is unchecked against measurements; its own record has a doubt", "r²SCAN+rVV10": -2.21, "rev-vdW-DF2": -1.72, "RPBE-D3": -1.55, "HSE06-D3": -2.18, "ωB97M-V": -2.31}, {"member": "TaCl5", "note": "0.7 per nm²; Ta bonded to the surface's F at 2.01 Å; counted from a metastable form of the clean slab; its class is unchecked against measurements", "r²SCAN+rVV10": -2.09, "rev-vdW-DF2": -1.69, "RPBE-D3": -1.38, "HSE06-D3": -2.07, "ωB97M-V": -2.1}, {"member": "WCl5", "note": "0.7 per nm²; W bonded to the surface's O at 1.78 Å, with 2 Ga–O bonds of the slab opened; counted from a metastable form of the clean slab; the search also met a lower product of a reaction, at -2.58 eV in r²SCAN+rVV10; its class is unchecked against measurements", "r²SCAN+rVV10": -2.3, "rev-vdW-DF2": -1.84, "RPBE-D3": -1.55, "HSE06-D3": -2.27, "ωB97M-V": -2.35}], "agreement": {"margin": 0.05, "all methods": {"on_each_member's_sign": {"agree": 3, "disagree": 0}, "on_each_pair's_order": {"agree": 1, "disagree": 0, "too_close_to_tell": 2}}, "rev-vdW-DF2 against r²SCAN+rVV10": {"on_each_member's_sign": {"agree": 3, "disagree": 0}, "on_each_pair's_order": {"agree": 2, "disagree": 0, "too_close_to_tell": 1}, "mean_difference": 0.45, "mean_absolute_difference_as_percent_of_the_mean_size": 20.5, "mean_absolute_difference_in_changes_between_members_as_percent_of_their_mean_size": 42.9}, "RPBE-D3 against r²SCAN+rVV10": {"on_each_member's_sign": {"agree": 3, "disagree": 0}, "on_each_pair's_order": {"agree": 2, "disagree": 0, "too_close_to_tell": 1}, "mean_difference": 0.707, "mean_absolute_difference_as_percent_of_the_mean_size": 32.1, "mean_absolute_difference_in_changes_between_members_as_percent_of_their_mean_size": 42.9}, "HSE06-D3 against r²SCAN+rVV10": {"on_each_member's_sign": {"agree": 3, "disagree": 0}, "on_each_pair's_order": {"agree": 3, "disagree": 0}, "mean_difference": 0.0267, "mean_absolute_difference_as_percent_of_the_mean_size": 1.2, "mean_absolute_difference_in_changes_between_members_as_percent_of_their_mean_size": 4.8}, "ωB97M-V against r²SCAN+rVV10": {"on_each_member's_sign": {"agree": 3, "disagree": 0}, "on_each_pair's_order": {"agree": 2, "disagree": 0, "too_close_to_tell": 1}, "mean_difference": -0.0533, "mean_absolute_difference_as_percent_of_the_mean_size": 2.4, "mean_absolute_difference_in_changes_between_members_as_percent_of_their_mean_size": 42.9}}}]}